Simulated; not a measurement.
{"series": "Thermal ALD on tetragonal MoSi₂(112) with SiH3N(CH3)2", "what_changes": "the metal's precursor", "about": "These values are gathered from the members' own records, and the series may have further members that aren't given here. A pair of members is compared in the methods that have both. The methods disagree on it if two put it in opposite orders, each by more than any stated margin, and it's otherwise too close to tell if one is within that margin. Signs are counted likewise. A percentage is null where the mean size is within the margin. Agreement between methods doesn't show that they're right.", "quantities": [{"quantity": "the lowest temperature at which the film grows, limited or not, in K", "methods_and_checks": ["Our own mean-field simulations of thermal ALD on one face of the film, every 25 °C from 50 to 650 °C, with rate constants from plane-wave DFT: rev-vdW-DF2's structures and vibrations, and each functional's single points. Doses are 10 Pa of the precursor for 2 s and 100 Pa of each co-reactant for 10 s. optB88-vdW is close kin to rev-vdW-DF2, and RPBE has no dispersion, which can give a molecule a false barrier to landing. The model has only the film's own surface and buries free carbon only where a quantity says so, so it can miss the decomposition that ends a real window. It assumes that by-products never return, so that an uphill cycle can run, that a dose of Si or B limits itself, and that just one layer of a compound film can react in a cycle, and mixes freely. It also assumes that H and a co-reactant's own species don't crowd the precursor's, though in DFT's layers they do. Many windows rest on that, so a note gives rev-vdW-DF2's value with shared crowding where it differs. Each cycle has its own list of steps, whose choice can change a carbon-bearing precursor's growth hundreds of times, and decide whether there is any. A full layer can jam, since a step's products need their whole size in it, which can give a false lack of growth. Growth counts as the film's where it's near its composition, the precursor doesn't go on depositing with its residues, and no one foreign solid stays favoured, with over one atom a nm² of its foreign elements on the face, through all the doses (in unlimited growth, the precursor's) of the last cycle, or of most of the last ones where they swing. One usually is after some dose, so a real film may be impure. Growth doesn't count as self-limited where a longer dose of the precursor, or of a co-reactant with Al or Zn, was found to raise the deposit steeply, to several layers. All four functionals put every checked deposition from a halide, a carbonyl or RuO4 too far uphill, by about half of its enthalpy's mean size, so a lack of growth, or etching, may be false even where they agree. This model missed our pass mark against published processes (70% of each outcome right, and temperatures within 50 K, better than guessing their median and 75% in order). So did an earlier version, whose cases guided its changes. It ran at its own doses, on flat faces, and is fitted to no case, but wasn't built blind to any. Growth counted, self-limited or not, at any temperature that the paper tried, unless one foreign solid stayed favoured. The figures are rev-vdW-DF2's. Its new cases are too few for a pass. Of 6 processes that grew the metal, it grew it in 3, but all of those are just old cases with one more dose. In 6 that grew an oxide or a nitride, it grew no metal, but nothing else either. For 7 precursors, its temperatures of decomposition were a mean 219 K from the published ones (42% of the absolute temperature; +162 K with its sign), or 120 K (23%; +40 K) if their carbon can become graphite, against 85 K for guessing their median. Many of the published ones are only upper bounds, and one is disputed. On the old cases, which are no test of the changes, it grew the metal in 19 of the 24 that did (RPBE in 4, and rev-vdW-DF2 in 2 if every adsorbate crowds every other), and wrongly in 3 of the 11 that didn't. It was off by 78 K (16%; +58 K) in 18 lowest reported temperatures of growth, against 47 K for guessing, and by 267 K (50%; +255 K) in 8 of decomposition, or 126 K (24%; +37 K) with graphite, against 86 K. Temperatures outside 50 to 650 °C count as those ends, and without graphite 9 of the 15 precursors didn't decompose below 650 °C. Most of the processes that grew the metal burn the ligands of Ru, Rh or Ir, and none confirms the model's growth from a chloride, or of a silicide or an aluminide. The model also missed our pass mark on published processes for Co, Cu, Ni, Pt, W and four nitrides, with no silicide or aluminide among them. They were listed beforehand, but the model was then changed after runs on closely related cycles, and a few weren't calculated. In rev-vdW-DF2 it grew the metal in 13 of 15 that did (7 if every adsorbate crowds every other, and 4 in RPBE), though two of those were only a Cu precursor's own decomposition. The count stayed at 13 until more of nitrogen's steps were added, which made it 14, but that came after these results had been seen, so the gain is no test. It grew the metal in just 2 of 12 more that had been set aside as poorer tests. It grew a conducting nitride in 2 of 10 that did, and only from 450 °C. Of 28 that gave an oxide, another nitride or nothing, it wrongly grew the conductor in 11 (4 with that crowding), and nothing in 14. With O₂ or O₃ as the only co-reactant, all 12 processes of Co, Cu, Ni and W really gave oxides, but it gave the metal in 7. It was off by a mean 122 K (23% of the absolute temperature; +89 K with its sign) in 11 lowest reported temperatures of growth, most of all on the nitrides, against 79 K for guessing their median. In 11 temperatures of decomposition, many only bounds and none on Cu or Ni, it was off by 264 K (51%; +264 K), or 135 K (26%; +84 K) with graphite, against 66 K. Those figures count as 650 °C the 2 that didn't grow below that, and the 7 that didn't decompose (1 with graphite)."], "members": [{"member": "Mo((CH3)3CN)2(N(CH3)2)2", "note": "None up to 923 K in rev-vdW-DF2, r²SCAN+rVV10 and RPBE. The cycles already deposit from 673 K in rev-vdW-DF2 (solid Si3N4) and 723 K in r²SCAN+rVV10 (solid Si3N4), and only the favouring of that solid keeps this from counting. How much of it would form wasn't calculated. Any metal from the precursor by itself grows at this compound face's rates, though it would soon cover the face, so such growth may be false. At 350 to 400 °C in rev-vdW-DF2; 325 to 375 °C in r²SCAN+rVV10; 375 to 450 °C in optB88-vdW the deposit rises in step with the precursor's dose, though the precursor alone deposits almost nothing. That run has only the shared steps, and may crowd the precursor's own O, N or Si differently, so either result may be false. The precursor's carbon has no sink in the model's main runs, so any that stays shuts the face, and limits the growth by assumption. A lack of deposition by the precursor alone, or a window's upper end, is therefore no sign that it's stable. In the other limit, if its carbon can also become graphite with no barrier, which may be too easy, the precursor alone first goes on depositing at 500 °C in rev-vdW-DF2. Only bare C atoms and chains become graphite, so any other fragments can jam the face, and delay that by over 100 K. Near or below the simulated amounts of N* and Si*, DFT's layers rebuild the face or react, so their saturation is unsure, and a real face may go on reacting.", "optB88-vdW": 723.0}, {"member": "Mo(C6H6)2", "note": "None up to 923 K in RPBE. With shared crowding, none. The cycles already deposit from 573 K in rev-vdW-DF2 (solid SiC), 623 K in r²SCAN+rVV10 (solid SiC) and 573 K in optB88-vdW (solid SiC), and only the favouring of that solid keeps this from counting. How much of it would form wasn't calculated. Any metal from the precursor by itself grows at this compound face's rates, though it would soon cover the face, so such growth may be false. The precursor's carbon has no sink in the model's main runs, so any that stays shuts the face, and limits the growth by assumption. A lack of deposition by the precursor alone, or a window's upper end, is therefore no sign that it's stable. In the other limit, if its carbon can also become graphite with no barrier, which may be too easy, the precursor alone still stops up to 650 °C in rev-vdW-DF2. Other residues, or fragments that don't reach bare C, can still shut the face, so that is no sign of stability either. Near or below the simulated amounts of Si*, DFT's layers rebuild the face or react, so their saturation is unsure, and a real face may go on reacting.", "rev-vdW-DF2": 873.0, "r²SCAN+rVV10": 698.0, "optB88-vdW": 848.0}, {"member": "Mo(CO)6", "note": "None up to 923 K in rev-vdW-DF2, r²SCAN+rVV10, optB88-vdW and RPBE. The precursor's carbon has no sink in the model's main runs, so any that stays shuts the face, and limits the growth by assumption. A lack of deposition by the precursor alone, or a window's upper end, is therefore no sign that it's stable. In the other limit, if its carbon can also become graphite with no barrier, which may be too easy, the precursor alone still stops up to 650 °C in rev-vdW-DF2. Other residues, or fragments that don't reach bare C, can still shut the face, so that is no sign of stability either. Near or below the simulated amounts of CHC* and Si*, DFT's layers rebuild the face or react, so their saturation is unsure, and a real face may go on reacting."}, {"member": "Mo(N(CH3)2)4", "note": "None up to 923 K in RPBE. With shared crowding, 448 K. The cycles already deposit from 448 K in rev-vdW-DF2 (solid Si3N4) and 498 K in r²SCAN+rVV10 (solid Si3N4), and only the favouring of that solid keeps this from counting. How much of it would form wasn't calculated. Any metal from the precursor by itself grows at this compound face's rates, though it would soon cover the face, so such growth may be false. The precursor's carbon has no sink in the model's main runs, so any that stays shuts the face, and limits the growth by assumption. A lack of deposition by the precursor alone, or a window's upper end, is therefore no sign that it's stable. Only bare C atoms and chains become graphite, so any other fragments can jam the face, and delay that by over 100 K. Near or below the simulated amounts of Si*, DFT's layers rebuild the face or react, so their saturation is unsure, and a real face may go on reacting.", "rev-vdW-DF2": 748.0, "r²SCAN+rVV10": 673.0, "optB88-vdW": 448.0}, {"member": "Mo(PF3)6", "note": "None up to 923 K in rev-vdW-DF2, r²SCAN+rVV10, optB88-vdW and RPBE. Near or below the simulated amounts of CHC* and Si*, DFT's layers rebuild the face or react, so their saturation is unsure, and a real face may go on reacting."}, {"member": "MoBr4", "note": "None up to 923 K in RPBE. With shared crowding, 623 K. At 300 °C rev-vdW-DF2 favours solid MoBr2 after MoBr4, by 0.11 eV an atom. The model keeps such atoms on top, for another dose to remove, so a real film may be less pure, or that solid. Any metal from the precursor by itself grows at this compound face's rates, though it would soon cover the face, so such growth may be false. MoBr3 leaves as fast as its vapour pressure in the model allows at 400 °C in r²SCAN+rVV10. That rate is an upper bound, and the pressure can be several powers of ten off, so any etching, onset or end of growth there is unsure. In rev-vdW-DF2 at 275 to 400 °C a dose converts or removes nearly all of the main solid in the one layer within reach, so with a deeper reach it might go on. Near or below the simulated amounts of Si*, DFT's layers rebuild the face or react, so their saturation is unsure, and a real face may go on reacting.", "rev-vdW-DF2": 473.0}, {"member": "MoCl4", "note": "None up to 923 K in RPBE. With shared crowding, 673 K. At 300 °C rev-vdW-DF2 favours solid MoCl2 after MoCl4, by 0.09 eV an atom. The model keeps such atoms on top, for another dose to remove, so a real film may be less pure, or that solid. Up to 400 °C the film is etched as MoCl3 in only some functionals (400 °C in RPBE), so that may be their error. At 400 °C that gas's vapour pressure is about 1e-3 Pa in rev-vdW-DF2, 1e-4 Pa in r²SCAN+rVV10, 1e-4 Pa in optB88-vdW and 1e8 Pa in RPBE. In rev-vdW-DF2 at 275 to 400 °C a dose converts or removes nearly all of the main solid in the one layer within reach, so with a deeper reach it might go on. Near or below the simulated amounts of Si*, DFT's layers rebuild the face or react, so their saturation is unsure, and a real face may go on reacting.", "rev-vdW-DF2": 473.0, "r²SCAN+rVV10": 548.0}, {"member": "MoCl5", "note": "None up to 923 K in rev-vdW-DF2, r²SCAN+rVV10, optB88-vdW and RPBE. Such swings need the model's uniform layer, and may not be real. Near or below the simulated amounts of Cl* and Si*, DFT's layers rebuild the face or react, so their saturation is unsure, and a real face may go on reacting."}, {"member": "MoF5", "note": "None up to 923 K in RPBE. With shared crowding, none. The cycles already deposit from 548 K in optB88-vdW (solid Si3N4), and only the favouring of that solid keeps this from counting. How much of it would form wasn't calculated. Any metal from the precursor by itself grows at this compound face's rates, though it would soon cover the face, so such growth may be false. That rate is an upper bound, and the pressure can be several powers of ten off, so any etching, onset or end of growth there is unsure. Growth counts as self-limited at 525 to 650 °C in rev-vdW-DF2; 275 to 650 °C in r²SCAN+rVV10; 325 to 650 °C in optB88-vdW, though it's unlimited at a lower temperature. Only thresholds tell the two apart, so it may still rise in step with the dose. Near or below the simulated amounts of F* and Si*, DFT's layers rebuild the face or react, so their saturation is unsure, and a real face may go on reacting.", "rev-vdW-DF2": 548.0, "optB88-vdW": 648.0}, {"member": "MoF6", "note": "None up to 923 K in RPBE. With shared crowding, 698 K. Such swings need the model's uniform layer, and may not be real. Near or below the simulated amounts of F* and Si*, DFT's layers rebuild the face or react, so their saturation is unsure, and a real face may go on reacting.", "rev-vdW-DF2": 473.0, "r²SCAN+rVV10": 498.0, "optB88-vdW": 473.0}, {"member": "MoH2Cp2", "note": "None up to 923 K in rev-vdW-DF2, r²SCAN+rVV10, optB88-vdW and RPBE. The cycles already deposit from 923 K in rev-vdW-DF2 (solid SiC) and 873 K in optB88-vdW (solid SiC), and only the favouring of that solid keeps this from counting. How much of it would form wasn't calculated. Any metal from the precursor by itself grows at this compound face's rates, though it would soon cover the face, so such growth may be false. The precursor's carbon has no sink in the model's main runs, so any that stays shuts the face, and limits the growth by assumption. A lack of deposition by the precursor alone, or a window's upper end, is therefore no sign that it's stable. In the other limit, if its carbon can also become graphite with no barrier, which may be too easy, the precursor alone still stops up to 650 °C in rev-vdW-DF2. Other residues, or fragments that don't reach bare C, can still shut the face, so that is no sign of stability either. Near or below the simulated amounts of Si*, DFT's layers rebuild the face or react, so their saturation is unsure, and a real face may go on reacting."}, {"member": "MoI4", "note": "None up to 923 K in RPBE. With shared crowding, 823 K. At 275 °C rev-vdW-DF2 favours solid MoI2 after MoI4, by 0.15 eV an atom. The model keeps such atoms on top, for another dose to remove, so a real film may be less pure, or that solid. Any metal from the precursor by itself grows at this compound face's rates, though it would soon cover the face, so such growth may be false. MoI3 leaves as fast as its vapour pressure in the model allows at 425 °C in r²SCAN+rVV10. That rate is an upper bound, and the pressure can be several powers of ten off, so any etching, onset or end of growth there is unsure. In rev-vdW-DF2 MoI4's dose is over 10,000 times its vapour pressure at 50 to 75 °C, so it would probably just condense there. The model doesn't let it, so any growth there may be false. Near or below the simulated amounts of Si*, DFT's layers rebuild the face or react, so their saturation is unsure, and a real face may go on reacting.", "rev-vdW-DF2": 448.0, "optB88-vdW": 473.0}, {"member": "MoO2Br2", "note": "None up to 923 K in r²SCAN+rVV10, optB88-vdW and RPBE. With shared crowding, none. The cycles already deposit from 848 K in rev-vdW-DF2 (solid SiO2) and 873 K in optB88-vdW (solid SiO2), and only the favouring of that solid keeps this from counting. How much of it would form wasn't calculated. SiO leaves as fast as its vapour pressure in the model allows at 550 to 650 °C in rev-vdW-DF2; 550 to 650 °C in optB88-vdW; 425 to 450 °C in RPBE. That rate is an upper bound, and the pressure can be several powers of ten off, so any etching, onset or end of growth there is unsure. Near or below the simulated amounts of O*, DFT's layers rebuild the face or react, so their saturation is unsure, and a real face may go on reacting.", "rev-vdW-DF2": 923.0}, {"member": "MoO2Cl2", "note": "None up to 923 K in r²SCAN+rVV10, optB88-vdW and RPBE. With shared crowding, none. The cycles already deposit from 848 K in rev-vdW-DF2 (solid SiO2) and 848 K in optB88-vdW (solid SiO2), and only the favouring of that solid keeps this from counting. How much of it would form wasn't calculated. SiO leaves as fast as its vapour pressure in the model allows at 550 to 650 °C in rev-vdW-DF2; 550 to 650 °C in optB88-vdW; 425 to 450 °C in RPBE. That rate is an upper bound, and the pressure can be several powers of ten off, so any etching, onset or end of growth there is unsure. Near or below the simulated amounts of O*, DFT's layers rebuild the face or react, so their saturation is unsure, and a real face may go on reacting.", "rev-vdW-DF2": 923.0}, {"member": "MoOCl4", "note": "None up to 923 K in rev-vdW-DF2, r²SCAN+rVV10, optB88-vdW and RPBE. The cycles already deposit from 848 K in rev-vdW-DF2 (solid SiO2) and 873 K in optB88-vdW (solid SiO2), and only the favouring of that solid keeps this from counting. How much of it would form wasn't calculated. SiO leaves as fast as its vapour pressure in the model allows at 550 to 650 °C in rev-vdW-DF2; 550 to 650 °C in optB88-vdW. That rate is an upper bound, and the pressure can be several powers of ten off, so any etching, onset or end of growth there is unsure. Near or below the simulated amounts of Cl* and O*, DFT's layers rebuild the face or react, so their saturation is unsure, and a real face may go on reacting."}]}, {"quantity": "the lowest temperature at which the precursor by itself goes on depositing its metal, or a carbide, nitride, oxide or phosphide of it, in K", "methods_and_checks": ["Our own mean-field simulations of thermal ALD on one face of the film, every 25 °C from 50 to 650 °C, with rate constants from plane-wave DFT: rev-vdW-DF2's structures and vibrations, and each functional's single points. Doses are 10 Pa of the precursor for 2 s and 100 Pa of each co-reactant for 10 s. optB88-vdW is close kin to rev-vdW-DF2, and RPBE has no dispersion, which can give a molecule a false barrier to landing. The model has only the film's own surface and buries free carbon only where a quantity says so, so it can miss the decomposition that ends a real window. It assumes that by-products never return, so that an uphill cycle can run, that a dose of Si or B limits itself, and that just one layer of a compound film can react in a cycle, and mixes freely. It also assumes that H and a co-reactant's own species don't crowd the precursor's, though in DFT's layers they do. Many windows rest on that, so a note gives rev-vdW-DF2's value with shared crowding where it differs. Each cycle has its own list of steps, whose choice can change a carbon-bearing precursor's growth hundreds of times, and decide whether there is any. A full layer can jam, since a step's products need their whole size in it, which can give a false lack of growth. Growth counts as the film's where it's near its composition, the precursor doesn't go on depositing with its residues, and no one foreign solid stays favoured, with over one atom a nm² of its foreign elements on the face, through all the doses (in unlimited growth, the precursor's) of the last cycle, or of most of the last ones where they swing. One usually is after some dose, so a real film may be impure. Growth doesn't count as self-limited where a longer dose of the precursor, or of a co-reactant with Al or Zn, was found to raise the deposit steeply, to several layers. All four functionals put every checked deposition from a halide, a carbonyl or RuO4 too far uphill, by about half of its enthalpy's mean size, so a lack of growth, or etching, may be false even where they agree. This model missed our pass mark against published processes (70% of each outcome right, and temperatures within 50 K, better than guessing their median and 75% in order). So did an earlier version, whose cases guided its changes. It ran at its own doses, on flat faces, and is fitted to no case, but wasn't built blind to any. Growth counted, self-limited or not, at any temperature that the paper tried, unless one foreign solid stayed favoured. The figures are rev-vdW-DF2's. Its new cases are too few for a pass. Of 6 processes that grew the metal, it grew it in 3, but all of those are just old cases with one more dose. In 6 that grew an oxide or a nitride, it grew no metal, but nothing else either. For 7 precursors, its temperatures of decomposition were a mean 219 K from the published ones (42% of the absolute temperature; +162 K with its sign), or 120 K (23%; +40 K) if their carbon can become graphite, against 85 K for guessing their median. Many of the published ones are only upper bounds, and one is disputed. On the old cases, which are no test of the changes, it grew the metal in 19 of the 24 that did (RPBE in 4, and rev-vdW-DF2 in 2 if every adsorbate crowds every other), and wrongly in 3 of the 11 that didn't. It was off by 78 K (16%; +58 K) in 18 lowest reported temperatures of growth, against 47 K for guessing, and by 267 K (50%; +255 K) in 8 of decomposition, or 126 K (24%; +37 K) with graphite, against 86 K. Temperatures outside 50 to 650 °C count as those ends, and without graphite 9 of the 15 precursors didn't decompose below 650 °C. Most of the processes that grew the metal burn the ligands of Ru, Rh or Ir, and none confirms the model's growth from a chloride, or of a silicide or an aluminide. The model also missed our pass mark on published processes for Co, Cu, Ni, Pt, W and four nitrides, with no silicide or aluminide among them. They were listed beforehand, but the model was then changed after runs on closely related cycles, and a few weren't calculated. In rev-vdW-DF2 it grew the metal in 13 of 15 that did (7 if every adsorbate crowds every other, and 4 in RPBE), though two of those were only a Cu precursor's own decomposition. The count stayed at 13 until more of nitrogen's steps were added, which made it 14, but that came after these results had been seen, so the gain is no test. It grew the metal in just 2 of 12 more that had been set aside as poorer tests. It grew a conducting nitride in 2 of 10 that did, and only from 450 °C. Of 28 that gave an oxide, another nitride or nothing, it wrongly grew the conductor in 11 (4 with that crowding), and nothing in 14. With O₂ or O₃ as the only co-reactant, all 12 processes of Co, Cu, Ni and W really gave oxides, but it gave the metal in 7. It was off by a mean 122 K (23% of the absolute temperature; +89 K with its sign) in 11 lowest reported temperatures of growth, most of all on the nitrides, against 79 K for guessing their median. In 11 temperatures of decomposition, many only bounds and none on Cu or Ni, it was off by 264 K (51%; +264 K), or 135 K (26%; +84 K) with graphite, against 66 K. Those figures count as 650 °C the 2 that didn't grow below that, and the 7 that didn't decompose (1 with graphite)."], "members": [{"member": "Mo((CH3)3CN)2(N(CH3)2)2", "note": "No temperature can be given in RPBE. With shared crowding, 573 K. Any metal from the precursor by itself grows at this compound face's rates, though it would soon cover the face, so such growth may be false. At 350 to 400 °C in rev-vdW-DF2; 325 to 375 °C in r²SCAN+rVV10; 375 to 450 °C in optB88-vdW the deposit rises in step with the precursor's dose, though the precursor alone deposits almost nothing. That run has only the shared steps, and may crowd the precursor's own O, N or Si differently, so either result may be false. The precursor's carbon has no sink in the model's main runs, so any that stays shuts the face, and limits the growth by assumption. A lack of deposition by the precursor alone, or a window's upper end, is therefore no sign that it's stable. In the other limit, if its carbon can also become graphite with no barrier, which may be too easy, the precursor alone first goes on depositing at 500 °C in rev-vdW-DF2. Only bare C atoms and chains become graphite, so any other fragments can jam the face, and delay that by over 100 K. Near or below the simulated amounts of N*, DFT's layers rebuild the face or react, so their saturation is unsure, and a real face may go on reacting.", "rev-vdW-DF2": 773.0, "optB88-vdW": 798.0}, {"member": "Mo(C6H6)2", "note": "No temperature can be given in rev-vdW-DF2, r²SCAN+rVV10 and RPBE. Any metal from the precursor by itself grows at this compound face's rates, though it would soon cover the face, so such growth may be false. The precursor's carbon has no sink in the model's main runs, so any that stays shuts the face, and limits the growth by assumption. A lack of deposition by the precursor alone, or a window's upper end, is therefore no sign that it's stable. In the other limit, if its carbon can also become graphite with no barrier, which may be too easy, the precursor alone still stops up to 650 °C in rev-vdW-DF2. Other residues, or fragments that don't reach bare C, can still shut the face, so that is no sign of stability either.", "optB88-vdW": 923.0}, {"member": "Mo(CO)6", "note": "No temperature can be given in rev-vdW-DF2, r²SCAN+rVV10, optB88-vdW and RPBE. The precursor's carbon has no sink in the model's main runs, so any that stays shuts the face, and limits the growth by assumption. A lack of deposition by the precursor alone, or a window's upper end, is therefore no sign that it's stable. In the other limit, if its carbon can also become graphite with no barrier, which may be too easy, the precursor alone still stops up to 650 °C in rev-vdW-DF2. Other residues, or fragments that don't reach bare C, can still shut the face, so that is no sign of stability either."}, {"member": "Mo(N(CH3)2)4", "note": "No temperature can be given in RPBE. Any metal from the precursor by itself grows at this compound face's rates, though it would soon cover the face, so such growth may be false. The precursor's carbon has no sink in the model's main runs, so any that stays shuts the face, and limits the growth by assumption. A lack of deposition by the precursor alone, or a window's upper end, is therefore no sign that it's stable. Only bare C atoms and chains become graphite, so any other fragments can jam the face, and delay that by over 100 K.", "rev-vdW-DF2": 448.0, "r²SCAN+rVV10": 498.0, "optB88-vdW": 448.0}, {"member": "Mo(PF3)6", "note": "None up to 923 K in rev-vdW-DF2, r²SCAN+rVV10, optB88-vdW and RPBE."}, {"member": "MoBr4", "note": "None up to 923 K in r²SCAN+rVV10. Any metal from the precursor by itself grows at this compound face's rates, though it would soon cover the face, so such growth may be false. MoBr3 leaves as fast as its vapour pressure in the model allows at 400 °C in r²SCAN+rVV10. That rate is an upper bound, and the pressure can be several powers of ten off, so any etching, onset or end of growth there is unsure.", "rev-vdW-DF2": 798.0, "optB88-vdW": 848.0, "RPBE": 923.0}, {"member": "MoCl4", "note": "None up to 923 K in rev-vdW-DF2, r²SCAN+rVV10, optB88-vdW and RPBE. "}, {"member": "MoCl5", "note": "None up to 923 K in rev-vdW-DF2, r²SCAN+rVV10, optB88-vdW and RPBE. Near or below the simulated amounts of Cl*, DFT's layers rebuild the face or react, so their saturation is unsure, and a real face may go on reacting."}, {"member": "MoF5", "note": "None up to 923 K in RPBE. Perhaps lower in rev-vdW-DF2 and optB88-vdW. Any metal from the precursor by itself grows at this compound face's rates, though it would soon cover the face, so such growth may be false. That rate is an upper bound, and the pressure can be several powers of ten off, so any etching, onset or end of growth there is unsure. Near or below the simulated amounts of F*, DFT's layers rebuild the face or react, so their saturation is unsure, and a real face may go on reacting.", "rev-vdW-DF2": 323.0, "r²SCAN+rVV10": 398.0, "optB88-vdW": 323.0}, {"member": "MoF6", "note": "None up to 923 K in rev-vdW-DF2, r²SCAN+rVV10, optB88-vdW and RPBE. Near or below the simulated amounts of F*, DFT's layers rebuild the face or react, so their saturation is unsure, and a real face may go on reacting."}, {"member": "MoH2Cp2", "note": "No temperature can be given in rev-vdW-DF2, r²SCAN+rVV10 and RPBE. Any metal from the precursor by itself grows at this compound face's rates, though it would soon cover the face, so such growth may be false. The precursor's carbon has no sink in the model's main runs, so any that stays shuts the face, and limits the growth by assumption. A lack of deposition by the precursor alone, or a window's upper end, is therefore no sign that it's stable. In the other limit, if its carbon can also become graphite with no barrier, which may be too easy, the precursor alone still stops up to 650 °C in rev-vdW-DF2. Other residues, or fragments that don't reach bare C, can still shut the face, so that is no sign of stability either.", "optB88-vdW": 898.0}, {"member": "MoI4", "note": "Any metal from the precursor by itself grows at this compound face's rates, though it would soon cover the face, so such growth may be false. MoI3 leaves as fast as its vapour pressure in the model allows at 425 °C in r²SCAN+rVV10. That rate is an upper bound, and the pressure can be several powers of ten off, so any etching, onset or end of growth there is unsure. In rev-vdW-DF2 MoI4's dose is over 10,000 times its vapour pressure at 50 to 75 °C, so it would probably just condense there. The model doesn't let it, so any growth there may be false.", "rev-vdW-DF2": 573.0, "r²SCAN+rVV10": 598.0, "optB88-vdW": 598.0, "RPBE": 573.0}, {"member": "MoO2Br2", "note": "None up to 923 K in rev-vdW-DF2, r²SCAN+rVV10, optB88-vdW and RPBE. SiO leaves as fast as its vapour pressure in the model allows at 550 °C in rev-vdW-DF2; 450 °C in RPBE. That rate is an upper bound, and the pressure can be several powers of ten off, so any etching, onset or end of growth there is unsure. Near or below the simulated amounts of O*, DFT's layers rebuild the face or react, so their saturation is unsure, and a real face may go on reacting."}, {"member": "MoO2Cl2", "note": "None up to 923 K in rev-vdW-DF2, r²SCAN+rVV10, optB88-vdW and RPBE. SiO leaves as fast as its vapour pressure in the model allows at 550 °C in rev-vdW-DF2. That rate is an upper bound, and the pressure can be several powers of ten off, so any etching, onset or end of growth there is unsure. Near or below the simulated amounts of O*, DFT's layers rebuild the face or react, so their saturation is unsure, and a real face may go on reacting."}, {"member": "MoOCl4", "note": "None up to 923 K in rev-vdW-DF2, r²SCAN+rVV10, optB88-vdW and RPBE. Near or below the simulated amounts of Cl* and O*, DFT's layers rebuild the face or react, so their saturation is unsure, and a real face may go on reacting."}]}, {"quantity": "the lowest temperature at which one dose of the precursor by itself leaves a C atom a nm² in broken ligands, in K", "methods_and_checks": ["Our own mean-field simulations of thermal ALD on one face of the film, every 25 °C from 50 to 650 °C, with rate constants from plane-wave DFT: rev-vdW-DF2's structures and vibrations, and each functional's single points. Doses are 10 Pa of the precursor for 2 s and 100 Pa of each co-reactant for 10 s. optB88-vdW is close kin to rev-vdW-DF2, and RPBE has no dispersion, which can give a molecule a false barrier to landing. The model has only the film's own surface and buries free carbon only where a quantity says so, so it can miss the decomposition that ends a real window. It assumes that by-products never return, so that an uphill cycle can run, that a dose of Si or B limits itself, and that just one layer of a compound film can react in a cycle, and mixes freely. It also assumes that H and a co-reactant's own species don't crowd the precursor's, though in DFT's layers they do. Many windows rest on that, so a note gives rev-vdW-DF2's value with shared crowding where it differs. Each cycle has its own list of steps, whose choice can change a carbon-bearing precursor's growth hundreds of times, and decide whether there is any. A full layer can jam, since a step's products need their whole size in it, which can give a false lack of growth. Growth counts as the film's where it's near its composition, the precursor doesn't go on depositing with its residues, and no one foreign solid stays favoured, with over one atom a nm² of its foreign elements on the face, through all the doses (in unlimited growth, the precursor's) of the last cycle, or of most of the last ones where they swing. One usually is after some dose, so a real film may be impure. Growth doesn't count as self-limited where a longer dose of the precursor, or of a co-reactant with Al or Zn, was found to raise the deposit steeply, to several layers. All four functionals put every checked deposition from a halide, a carbonyl or RuO4 too far uphill, by about half of its enthalpy's mean size, so a lack of growth, or etching, may be false even where they agree. This model missed our pass mark against published processes (70% of each outcome right, and temperatures within 50 K, better than guessing their median and 75% in order). So did an earlier version, whose cases guided its changes. It ran at its own doses, on flat faces, and is fitted to no case, but wasn't built blind to any. Growth counted, self-limited or not, at any temperature that the paper tried, unless one foreign solid stayed favoured. The figures are rev-vdW-DF2's. Its new cases are too few for a pass. Of 6 processes that grew the metal, it grew it in 3, but all of those are just old cases with one more dose. In 6 that grew an oxide or a nitride, it grew no metal, but nothing else either. For 7 precursors, its temperatures of decomposition were a mean 219 K from the published ones (42% of the absolute temperature; +162 K with its sign), or 120 K (23%; +40 K) if their carbon can become graphite, against 85 K for guessing their median. Many of the published ones are only upper bounds, and one is disputed. On the old cases, which are no test of the changes, it grew the metal in 19 of the 24 that did (RPBE in 4, and rev-vdW-DF2 in 2 if every adsorbate crowds every other), and wrongly in 3 of the 11 that didn't. It was off by 78 K (16%; +58 K) in 18 lowest reported temperatures of growth, against 47 K for guessing, and by 267 K (50%; +255 K) in 8 of decomposition, or 126 K (24%; +37 K) with graphite, against 86 K. Temperatures outside 50 to 650 °C count as those ends, and without graphite 9 of the 15 precursors didn't decompose below 650 °C. Most of the processes that grew the metal burn the ligands of Ru, Rh or Ir, and none confirms the model's growth from a chloride, or of a silicide or an aluminide. The model also missed our pass mark on published processes for Co, Cu, Ni, Pt, W and four nitrides, with no silicide or aluminide among them. They were listed beforehand, but the model was then changed after runs on closely related cycles, and a few weren't calculated. In rev-vdW-DF2 it grew the metal in 13 of 15 that did (7 if every adsorbate crowds every other, and 4 in RPBE), though two of those were only a Cu precursor's own decomposition. The count stayed at 13 until more of nitrogen's steps were added, which made it 14, but that came after these results had been seen, so the gain is no test. It grew the metal in just 2 of 12 more that had been set aside as poorer tests. It grew a conducting nitride in 2 of 10 that did, and only from 450 °C. Of 28 that gave an oxide, another nitride or nothing, it wrongly grew the conductor in 11 (4 with that crowding), and nothing in 14. With O₂ or O₃ as the only co-reactant, all 12 processes of Co, Cu, Ni and W really gave oxides, but it gave the metal in 7. It was off by a mean 122 K (23% of the absolute temperature; +89 K with its sign) in 11 lowest reported temperatures of growth, most of all on the nitrides, against 79 K for guessing their median. In 11 temperatures of decomposition, many only bounds and none on Cu or Ni, it was off by 264 K (51%; +264 K), or 135 K (26%; +84 K) with graphite, against 66 K. Those figures count as 650 °C the 2 that didn't grow below that, and the 7 that didn't decompose (1 with graphite)."], "members": [{"member": "Mo((CH3)3CN)2(N(CH3)2)2", "note": "None up to 923 K in rev-vdW-DF2, r²SCAN+rVV10, optB88-vdW and RPBE. Any metal from the precursor by itself grows at this compound face's rates, though it would soon cover the face, so such growth may be false. At 350 to 400 °C in rev-vdW-DF2; 325 to 375 °C in r²SCAN+rVV10; 375 to 450 °C in optB88-vdW the deposit rises in step with the precursor's dose, though the precursor alone deposits almost nothing. That run has only the shared steps, and may crowd the precursor's own O, N or Si differently, so either result may be false. The precursor's carbon has no sink in the model's main runs, so any that stays shuts the face, and limits the growth by assumption. A lack of deposition by the precursor alone, or a window's upper end, is therefore no sign that it's stable. In the other limit, if its carbon can also become graphite with no barrier, which may be too easy, the precursor alone first goes on depositing at 500 °C in rev-vdW-DF2. Only bare C atoms and chains become graphite, so any other fragments can jam the face, and delay that by over 100 K. Near or below the simulated amounts of N*, DFT's layers rebuild the face or react, so their saturation is unsure, and a real face may go on reacting."}, {"member": "Mo(C6H6)2", "note": "None up to 923 K in RPBE. Perhaps lower in rev-vdW-DF2, r²SCAN+rVV10 and optB88-vdW. Any metal from the precursor by itself grows at this compound face's rates, though it would soon cover the face, so such growth may be false. The precursor's carbon has no sink in the model's main runs, so any that stays shuts the face, and limits the growth by assumption. A lack of deposition by the precursor alone, or a window's upper end, is therefore no sign that it's stable. In the other limit, if its carbon can also become graphite with no barrier, which may be too easy, the precursor alone still stops up to 650 °C in rev-vdW-DF2. Other residues, or fragments that don't reach bare C, can still shut the face, so that is no sign of stability either.", "rev-vdW-DF2": 323.0, "r²SCAN+rVV10": 323.0, "optB88-vdW": 323.0}, {"member": "Mo(CO)6", "note": "None up to 923 K in rev-vdW-DF2, r²SCAN+rVV10, optB88-vdW and RPBE. The precursor's carbon has no sink in the model's main runs, so any that stays shuts the face, and limits the growth by assumption. A lack of deposition by the precursor alone, or a window's upper end, is therefore no sign that it's stable. In the other limit, if its carbon can also become graphite with no barrier, which may be too easy, the precursor alone still stops up to 650 °C in rev-vdW-DF2. Other residues, or fragments that don't reach bare C, can still shut the face, so that is no sign of stability either."}, {"member": "Mo(N(CH3)2)4", "note": "None up to 923 K in RPBE. Perhaps lower in rev-vdW-DF2, r²SCAN+rVV10 and optB88-vdW. With shared crowding, none. Any metal from the precursor by itself grows at this compound face's rates, though it would soon cover the face, so such growth may be false. The precursor's carbon has no sink in the model's main runs, so any that stays shuts the face, and limits the growth by assumption. A lack of deposition by the precursor alone, or a window's upper end, is therefore no sign that it's stable. Only bare C atoms and chains become graphite, so any other fragments can jam the face, and delay that by over 100 K.", "rev-vdW-DF2": 323.0, "r²SCAN+rVV10": 323.0, "optB88-vdW": 323.0}, {"member": "MoH2Cp2", "note": "None up to 923 K in RPBE. Perhaps lower in rev-vdW-DF2, r²SCAN+rVV10 and optB88-vdW. With shared crowding, 673 K. Any metal from the precursor by itself grows at this compound face's rates, though it would soon cover the face, so such growth may be false. The precursor's carbon has no sink in the model's main runs, so any that stays shuts the face, and limits the growth by assumption. A lack of deposition by the precursor alone, or a window's upper end, is therefore no sign that it's stable. In the other limit, if its carbon can also become graphite with no barrier, which may be too easy, the precursor alone still stops up to 650 °C in rev-vdW-DF2. Other residues, or fragments that don't reach bare C, can still shut the face, so that is no sign of stability either.", "rev-vdW-DF2": 323.0, "r²SCAN+rVV10": 323.0, "optB88-vdW": 323.0}], "agreement": {"margin": 25.0, "all methods": {"on_each_member's_sign": {"agree": 3, "disagree": 0}, "on_each_pair's_order": {"agree": 0, "disagree": 0, "too_close_to_tell": 3}}, "r²SCAN+rVV10 against rev-vdW-DF2": {"on_each_member's_sign": {"agree": 3, "disagree": 0}, "on_each_pair's_order": {"agree": 0, "disagree": 0, "too_close_to_tell": 3}, "mean_difference": 0.0, "mean_absolute_difference_as_percent_of_the_mean_size": 0.0, "mean_absolute_difference_in_changes_between_members_as_percent_of_their_mean_size": null}, "optB88-vdW against rev-vdW-DF2": {"on_each_member's_sign": {"agree": 3, "disagree": 0}, "on_each_pair's_order": {"agree": 0, "disagree": 0, "too_close_to_tell": 3}, "mean_difference": 0.0, "mean_absolute_difference_as_percent_of_the_mean_size": 0.0, "mean_absolute_difference_in_changes_between_members_as_percent_of_their_mean_size": null}}}, {"quantity": "the lowest temperature at which the precursor by itself goes on depositing if its carbon can also become graphite with no barrier, in K", "methods_and_checks": ["Our own mean-field simulations of thermal ALD on one face of the film, every 25 °C from 50 to 650 °C, with rate constants from plane-wave DFT: rev-vdW-DF2's structures and vibrations, and each functional's single points. Doses are 10 Pa of the precursor for 2 s and 100 Pa of each co-reactant for 10 s. optB88-vdW is close kin to rev-vdW-DF2, and RPBE has no dispersion, which can give a molecule a false barrier to landing. The model has only the film's own surface and buries free carbon only where a quantity says so, so it can miss the decomposition that ends a real window. It assumes that by-products never return, so that an uphill cycle can run, that a dose of Si or B limits itself, and that just one layer of a compound film can react in a cycle, and mixes freely. It also assumes that H and a co-reactant's own species don't crowd the precursor's, though in DFT's layers they do. Many windows rest on that, so a note gives rev-vdW-DF2's value with shared crowding where it differs. Each cycle has its own list of steps, whose choice can change a carbon-bearing precursor's growth hundreds of times, and decide whether there is any. A full layer can jam, since a step's products need their whole size in it, which can give a false lack of growth. Growth counts as the film's where it's near its composition, the precursor doesn't go on depositing with its residues, and no one foreign solid stays favoured, with over one atom a nm² of its foreign elements on the face, through all the doses (in unlimited growth, the precursor's) of the last cycle, or of most of the last ones where they swing. One usually is after some dose, so a real film may be impure. Growth doesn't count as self-limited where a longer dose of the precursor, or of a co-reactant with Al or Zn, was found to raise the deposit steeply, to several layers. All four functionals put every checked deposition from a halide, a carbonyl or RuO4 too far uphill, by about half of its enthalpy's mean size, so a lack of growth, or etching, may be false even where they agree. This model missed our pass mark against published processes (70% of each outcome right, and temperatures within 50 K, better than guessing their median and 75% in order). So did an earlier version, whose cases guided its changes. It ran at its own doses, on flat faces, and is fitted to no case, but wasn't built blind to any. Growth counted, self-limited or not, at any temperature that the paper tried, unless one foreign solid stayed favoured. The figures are rev-vdW-DF2's. Its new cases are too few for a pass. Of 6 processes that grew the metal, it grew it in 3, but all of those are just old cases with one more dose. In 6 that grew an oxide or a nitride, it grew no metal, but nothing else either. For 7 precursors, its temperatures of decomposition were a mean 219 K from the published ones (42% of the absolute temperature; +162 K with its sign), or 120 K (23%; +40 K) if their carbon can become graphite, against 85 K for guessing their median. Many of the published ones are only upper bounds, and one is disputed. On the old cases, which are no test of the changes, it grew the metal in 19 of the 24 that did (RPBE in 4, and rev-vdW-DF2 in 2 if every adsorbate crowds every other), and wrongly in 3 of the 11 that didn't. It was off by 78 K (16%; +58 K) in 18 lowest reported temperatures of growth, against 47 K for guessing, and by 267 K (50%; +255 K) in 8 of decomposition, or 126 K (24%; +37 K) with graphite, against 86 K. Temperatures outside 50 to 650 °C count as those ends, and without graphite 9 of the 15 precursors didn't decompose below 650 °C. Most of the processes that grew the metal burn the ligands of Ru, Rh or Ir, and none confirms the model's growth from a chloride, or of a silicide or an aluminide. The model also missed our pass mark on published processes for Co, Cu, Ni, Pt, W and four nitrides, with no silicide or aluminide among them. They were listed beforehand, but the model was then changed after runs on closely related cycles, and a few weren't calculated. In rev-vdW-DF2 it grew the metal in 13 of 15 that did (7 if every adsorbate crowds every other, and 4 in RPBE), though two of those were only a Cu precursor's own decomposition. The count stayed at 13 until more of nitrogen's steps were added, which made it 14, but that came after these results had been seen, so the gain is no test. It grew the metal in just 2 of 12 more that had been set aside as poorer tests. It grew a conducting nitride in 2 of 10 that did, and only from 450 °C. Of 28 that gave an oxide, another nitride or nothing, it wrongly grew the conductor in 11 (4 with that crowding), and nothing in 14. With O₂ or O₃ as the only co-reactant, all 12 processes of Co, Cu, Ni and W really gave oxides, but it gave the metal in 7. It was off by a mean 122 K (23% of the absolute temperature; +89 K with its sign) in 11 lowest reported temperatures of growth, most of all on the nitrides, against 79 K for guessing their median. In 11 temperatures of decomposition, many only bounds and none on Cu or Ni, it was off by 264 K (51%; +264 K), or 135 K (26%; +84 K) with graphite, against 66 K. Those figures count as 650 °C the 2 that didn't grow below that, and the 7 that didn't decompose (1 with graphite)."], "members": [{"member": "Mo((CH3)3CN)2(N(CH3)2)2", "note": "No temperature can be given in RPBE. With shared crowding, 573 K. Any metal from the precursor by itself grows at this compound face's rates, though it would soon cover the face, so such growth may be false. At 350 to 400 °C in rev-vdW-DF2; 325 to 375 °C in r²SCAN+rVV10; 375 to 450 °C in optB88-vdW the deposit rises in step with the precursor's dose, though the precursor alone deposits almost nothing. That run has only the shared steps, and may crowd the precursor's own O, N or Si differently, so either result may be false. The precursor's carbon has no sink in the model's main runs, so any that stays shuts the face, and limits the growth by assumption. A lack of deposition by the precursor alone, or a window's upper end, is therefore no sign that it's stable. In the other limit, if its carbon can also become graphite with no barrier, which may be too easy, the precursor alone first goes on depositing at 500 °C in rev-vdW-DF2. Only bare C atoms and chains become graphite, so any other fragments can jam the face, and delay that by over 100 K. Near or below the simulated amounts of N*, DFT's layers rebuild the face or react, so their saturation is unsure, and a real face may go on reacting.", "rev-vdW-DF2": 773.0, "optB88-vdW": 798.0}, {"member": "Mo(C6H6)2", "note": "No temperature can be given in rev-vdW-DF2, r²SCAN+rVV10 and RPBE. With shared crowding, 923 K. Any metal from the precursor by itself grows at this compound face's rates, though it would soon cover the face, so such growth may be false. The precursor's carbon has no sink in the model's main runs, so any that stays shuts the face, and limits the growth by assumption. A lack of deposition by the precursor alone, or a window's upper end, is therefore no sign that it's stable. In the other limit, if its carbon can also become graphite with no barrier, which may be too easy, the precursor alone still stops up to 650 °C in rev-vdW-DF2. Other residues, or fragments that don't reach bare C, can still shut the face, so that is no sign of stability either.", "optB88-vdW": 923.0}, {"member": "Mo(CO)6", "note": "No temperature can be given in rev-vdW-DF2, r²SCAN+rVV10, optB88-vdW and RPBE. The precursor's carbon has no sink in the model's main runs, so any that stays shuts the face, and limits the growth by assumption. A lack of deposition by the precursor alone, or a window's upper end, is therefore no sign that it's stable. In the other limit, if its carbon can also become graphite with no barrier, which may be too easy, the precursor alone still stops up to 650 °C in rev-vdW-DF2. Other residues, or fragments that don't reach bare C, can still shut the face, so that is no sign of stability either."}, {"member": "Mo(N(CH3)2)4", "note": "No temperature can be given in RPBE. Any metal from the precursor by itself grows at this compound face's rates, though it would soon cover the face, so such growth may be false. The precursor's carbon has no sink in the model's main runs, so any that stays shuts the face, and limits the growth by assumption. A lack of deposition by the precursor alone, or a window's upper end, is therefore no sign that it's stable. Only bare C atoms and chains become graphite, so any other fragments can jam the face, and delay that by over 100 K.", "rev-vdW-DF2": 448.0, "r²SCAN+rVV10": 498.0, "optB88-vdW": 448.0}, {"member": "MoH2Cp2", "note": "No temperature can be given in rev-vdW-DF2, r²SCAN+rVV10, optB88-vdW and RPBE. Any metal from the precursor by itself grows at this compound face's rates, though it would soon cover the face, so such growth may be false. The precursor's carbon has no sink in the model's main runs, so any that stays shuts the face, and limits the growth by assumption. A lack of deposition by the precursor alone, or a window's upper end, is therefore no sign that it's stable. In the other limit, if its carbon can also become graphite with no barrier, which may be too easy, the precursor alone still stops up to 650 °C in rev-vdW-DF2. Other residues, or fragments that don't reach bare C, can still shut the face, so that is no sign of stability either."}]}, {"quantity": "the width of the film's window of self-limited growth up to 400 °C, in K (25 for each temperature in it)", "methods_and_checks": ["Our own mean-field simulations of thermal ALD on one face of the film, every 25 °C from 50 to 650 °C, with rate constants from plane-wave DFT: rev-vdW-DF2's structures and vibrations, and each functional's single points. Doses are 10 Pa of the precursor for 2 s and 100 Pa of each co-reactant for 10 s. optB88-vdW is close kin to rev-vdW-DF2, and RPBE has no dispersion, which can give a molecule a false barrier to landing. The model has only the film's own surface and buries free carbon only where a quantity says so, so it can miss the decomposition that ends a real window. It assumes that by-products never return, so that an uphill cycle can run, that a dose of Si or B limits itself, and that just one layer of a compound film can react in a cycle, and mixes freely. It also assumes that H and a co-reactant's own species don't crowd the precursor's, though in DFT's layers they do. Many windows rest on that, so a note gives rev-vdW-DF2's value with shared crowding where it differs. Each cycle has its own list of steps, whose choice can change a carbon-bearing precursor's growth hundreds of times, and decide whether there is any. A full layer can jam, since a step's products need their whole size in it, which can give a false lack of growth. Growth counts as the film's where it's near its composition, the precursor doesn't go on depositing with its residues, and no one foreign solid stays favoured, with over one atom a nm² of its foreign elements on the face, through all the doses (in unlimited growth, the precursor's) of the last cycle, or of most of the last ones where they swing. One usually is after some dose, so a real film may be impure. Growth doesn't count as self-limited where a longer dose of the precursor, or of a co-reactant with Al or Zn, was found to raise the deposit steeply, to several layers. All four functionals put every checked deposition from a halide, a carbonyl or RuO4 too far uphill, by about half of its enthalpy's mean size, so a lack of growth, or etching, may be false even where they agree. This model missed our pass mark against published processes (70% of each outcome right, and temperatures within 50 K, better than guessing their median and 75% in order). So did an earlier version, whose cases guided its changes. It ran at its own doses, on flat faces, and is fitted to no case, but wasn't built blind to any. Growth counted, self-limited or not, at any temperature that the paper tried, unless one foreign solid stayed favoured. The figures are rev-vdW-DF2's. Its new cases are too few for a pass. Of 6 processes that grew the metal, it grew it in 3, but all of those are just old cases with one more dose. In 6 that grew an oxide or a nitride, it grew no metal, but nothing else either. For 7 precursors, its temperatures of decomposition were a mean 219 K from the published ones (42% of the absolute temperature; +162 K with its sign), or 120 K (23%; +40 K) if their carbon can become graphite, against 85 K for guessing their median. Many of the published ones are only upper bounds, and one is disputed. On the old cases, which are no test of the changes, it grew the metal in 19 of the 24 that did (RPBE in 4, and rev-vdW-DF2 in 2 if every adsorbate crowds every other), and wrongly in 3 of the 11 that didn't. It was off by 78 K (16%; +58 K) in 18 lowest reported temperatures of growth, against 47 K for guessing, and by 267 K (50%; +255 K) in 8 of decomposition, or 126 K (24%; +37 K) with graphite, against 86 K. Temperatures outside 50 to 650 °C count as those ends, and without graphite 9 of the 15 precursors didn't decompose below 650 °C. Most of the processes that grew the metal burn the ligands of Ru, Rh or Ir, and none confirms the model's growth from a chloride, or of a silicide or an aluminide. The model also missed our pass mark on published processes for Co, Cu, Ni, Pt, W and four nitrides, with no silicide or aluminide among them. They were listed beforehand, but the model was then changed after runs on closely related cycles, and a few weren't calculated. In rev-vdW-DF2 it grew the metal in 13 of 15 that did (7 if every adsorbate crowds every other, and 4 in RPBE), though two of those were only a Cu precursor's own decomposition. The count stayed at 13 until more of nitrogen's steps were added, which made it 14, but that came after these results had been seen, so the gain is no test. It grew the metal in just 2 of 12 more that had been set aside as poorer tests. It grew a conducting nitride in 2 of 10 that did, and only from 450 °C. Of 28 that gave an oxide, another nitride or nothing, it wrongly grew the conductor in 11 (4 with that crowding), and nothing in 14. With O₂ or O₃ as the only co-reactant, all 12 processes of Co, Cu, Ni and W really gave oxides, but it gave the metal in 7. It was off by a mean 122 K (23% of the absolute temperature; +89 K with its sign) in 11 lowest reported temperatures of growth, most of all on the nitrides, against 79 K for guessing their median. In 11 temperatures of decomposition, many only bounds and none on Cu or Ni, it was off by 264 K (51%; +264 K), or 135 K (26%; +84 K) with graphite, against 66 K. Those figures count as 650 °C the 2 that didn't grow below that, and the 7 that didn't decompose (1 with graphite)."], "members": [{"member": "Mo((CH3)3CN)2(N(CH3)2)2", "note": "Any metal from the precursor by itself grows at this compound face's rates, though it would soon cover the face, so such growth may be false. At 350 to 400 °C in rev-vdW-DF2; 325 to 375 °C in r²SCAN+rVV10; 375 to 450 °C in optB88-vdW the deposit rises in step with the precursor's dose, though the precursor alone deposits almost nothing. That run has only the shared steps, and may crowd the precursor's own O, N or Si differently, so either result may be false. The precursor's carbon has no sink in the model's main runs, so any that stays shuts the face, and limits the growth by assumption. A lack of deposition by the precursor alone, or a window's upper end, is therefore no sign that it's stable. In the other limit, if its carbon can also become graphite with no barrier, which may be too easy, the precursor alone first goes on depositing at 500 °C in rev-vdW-DF2. Only bare C atoms and chains become graphite, so any other fragments can jam the face, and delay that by over 100 K. Near or below the simulated amounts of N* and Si*, DFT's layers rebuild the face or react, so their saturation is unsure, and a real face may go on reacting.", "rev-vdW-DF2": 0.0, "r²SCAN+rVV10": 0.0, "optB88-vdW": 0.0, "RPBE": 0.0}, {"member": "Mo(C6H6)2", "note": "Any metal from the precursor by itself grows at this compound face's rates, though it would soon cover the face, so such growth may be false. The precursor's carbon has no sink in the model's main runs, so any that stays shuts the face, and limits the growth by assumption. A lack of deposition by the precursor alone, or a window's upper end, is therefore no sign that it's stable. In the other limit, if its carbon can also become graphite with no barrier, which may be too easy, the precursor alone still stops up to 650 °C in rev-vdW-DF2. Other residues, or fragments that don't reach bare C, can still shut the face, so that is no sign of stability either. Near or below the simulated amounts of Si*, DFT's layers rebuild the face or react, so their saturation is unsure, and a real face may go on reacting.", "rev-vdW-DF2": 0.0, "r²SCAN+rVV10": 0.0, "optB88-vdW": 0.0, "RPBE": 0.0}, {"member": "Mo(CO)6", "note": "The precursor's carbon has no sink in the model's main runs, so any that stays shuts the face, and limits the growth by assumption. A lack of deposition by the precursor alone, or a window's upper end, is therefore no sign that it's stable. In the other limit, if its carbon can also become graphite with no barrier, which may be too easy, the precursor alone still stops up to 650 °C in rev-vdW-DF2. Other residues, or fragments that don't reach bare C, can still shut the face, so that is no sign of stability either. Near or below the simulated amounts of CHC* and Si*, DFT's layers rebuild the face or react, so their saturation is unsure, and a real face may go on reacting.", "rev-vdW-DF2": 0.0, "r²SCAN+rVV10": 0.0, "optB88-vdW": 0.0, "RPBE": 0.0}, {"member": "Mo(N(CH3)2)4", "note": "With shared crowding, 25 K. Any metal from the precursor by itself grows at this compound face's rates, though it would soon cover the face, so such growth may be false. The precursor's carbon has no sink in the model's main runs, so any that stays shuts the face, and limits the growth by assumption. A lack of deposition by the precursor alone, or a window's upper end, is therefore no sign that it's stable. Only bare C atoms and chains become graphite, so any other fragments can jam the face, and delay that by over 100 K. Near or below the simulated amounts of Si*, DFT's layers rebuild the face or react, so their saturation is unsure, and a real face may go on reacting.", "rev-vdW-DF2": 0.0, "r²SCAN+rVV10": 0.0, "optB88-vdW": 0.0, "RPBE": 0.0}, {"member": "Mo(PF3)6", "note": "Near or below the simulated amounts of CHC* and Si*, DFT's layers rebuild the face or react, so their saturation is unsure, and a real face may go on reacting.", "rev-vdW-DF2": 0.0, "r²SCAN+rVV10": 0.0, "optB88-vdW": 0.0, "RPBE": 0.0}, {"member": "MoBr4", "note": "With shared crowding, 75 K. At 300 °C rev-vdW-DF2 favours solid MoBr2 after MoBr4, by 0.11 eV an atom. The model keeps such atoms on top, for another dose to remove, so a real film may be less pure, or that solid. Any metal from the precursor by itself grows at this compound face's rates, though it would soon cover the face, so such growth may be false. MoBr3 leaves as fast as its vapour pressure in the model allows at 400 °C in r²SCAN+rVV10. That rate is an upper bound, and the pressure can be several powers of ten off, so any etching, onset or end of growth there is unsure. In rev-vdW-DF2 at 275 to 400 °C a dose converts or removes nearly all of the main solid in the one layer within reach, so with a deeper reach it might go on. Near or below the simulated amounts of Si*, DFT's layers rebuild the face or react, so their saturation is unsure, and a real face may go on reacting.", "RPBE": 0.0}, {"member": "MoCl4", "note": "With shared crowding, 25 K. At 300 °C rev-vdW-DF2 favours solid MoCl2 after MoCl4, by 0.09 eV an atom. The model keeps such atoms on top, for another dose to remove, so a real film may be less pure, or that solid. Up to 400 °C the film is etched as MoCl3 in only some functionals (400 °C in RPBE), so that may be their error. At 400 °C that gas's vapour pressure is about 1e-3 Pa in rev-vdW-DF2, 1e-4 Pa in r²SCAN+rVV10, 1e-4 Pa in optB88-vdW and 1e8 Pa in RPBE. In rev-vdW-DF2 at 275 to 400 °C a dose converts or removes nearly all of the main solid in the one layer within reach, so with a deeper reach it might go on. Near or below the simulated amounts of Si*, DFT's layers rebuild the face or react, so their saturation is unsure, and a real face may go on reacting.", "RPBE": 0.0}, {"member": "MoCl5", "note": "Such swings need the model's uniform layer, and may not be real. Near or below the simulated amounts of Cl* and Si*, DFT's layers rebuild the face or react, so their saturation is unsure, and a real face may go on reacting.", "rev-vdW-DF2": 0.0, "r²SCAN+rVV10": 0.0, "optB88-vdW": 0.0, "RPBE": 0.0}, {"member": "MoF5", "note": "Any metal from the precursor by itself grows at this compound face's rates, though it would soon cover the face, so such growth may be false. That rate is an upper bound, and the pressure can be several powers of ten off, so any etching, onset or end of growth there is unsure. Growth counts as self-limited at 525 to 650 °C in rev-vdW-DF2; 275 to 650 °C in r²SCAN+rVV10; 325 to 650 °C in optB88-vdW, though it's unlimited at a lower temperature. Only thresholds tell the two apart, so it may still rise in step with the dose. Near or below the simulated amounts of F* and Si*, DFT's layers rebuild the face or react, so their saturation is unsure, and a real face may go on reacting.", "rev-vdW-DF2": 0.0, "optB88-vdW": 50.0, "RPBE": 0.0}, {"member": "MoF6", "note": "With shared crowding, 0 K. Such swings need the model's uniform layer, and may not be real. Near or below the simulated amounts of F* and Si*, DFT's layers rebuild the face or react, so their saturation is unsure, and a real face may go on reacting.", "optB88-vdW": 125.0, "RPBE": 0.0}, {"member": "MoH2Cp2", "note": "Any metal from the precursor by itself grows at this compound face's rates, though it would soon cover the face, so such growth may be false. The precursor's carbon has no sink in the model's main runs, so any that stays shuts the face, and limits the growth by assumption. A lack of deposition by the precursor alone, or a window's upper end, is therefore no sign that it's stable. In the other limit, if its carbon can also become graphite with no barrier, which may be too easy, the precursor alone still stops up to 650 °C in rev-vdW-DF2. Other residues, or fragments that don't reach bare C, can still shut the face, so that is no sign of stability either. Near or below the simulated amounts of Si*, DFT's layers rebuild the face or react, so their saturation is unsure, and a real face may go on reacting.", "rev-vdW-DF2": 0.0, "r²SCAN+rVV10": 0.0, "optB88-vdW": 0.0, "RPBE": 0.0}, {"member": "MoI4", "note": "With shared crowding, 0 K. At 275 °C rev-vdW-DF2 favours solid MoI2 after MoI4, by 0.15 eV an atom. The model keeps such atoms on top, for another dose to remove, so a real film may be less pure, or that solid. Any metal from the precursor by itself grows at this compound face's rates, though it would soon cover the face, so such growth may be false. MoI3 leaves as fast as its vapour pressure in the model allows at 425 °C in r²SCAN+rVV10. That rate is an upper bound, and the pressure can be several powers of ten off, so any etching, onset or end of growth there is unsure. In rev-vdW-DF2 MoI4's dose is over 10,000 times its vapour pressure at 50 to 75 °C, so it would probably just condense there. The model doesn't let it, so any growth there may be false. Near or below the simulated amounts of Si*, DFT's layers rebuild the face or react, so their saturation is unsure, and a real face may go on reacting.", "RPBE": 0.0}, {"member": "MoO2Br2", "note": "SiO leaves as fast as its vapour pressure in the model allows at 550 to 650 °C in rev-vdW-DF2; 550 to 650 °C in optB88-vdW; 425 to 450 °C in RPBE. That rate is an upper bound, and the pressure can be several powers of ten off, so any etching, onset or end of growth there is unsure. Near or below the simulated amounts of O*, DFT's layers rebuild the face or react, so their saturation is unsure, and a real face may go on reacting.", "rev-vdW-DF2": 0.0, "r²SCAN+rVV10": 0.0, "optB88-vdW": 0.0, "RPBE": 0.0}, {"member": "MoO2Cl2", "note": "SiO leaves as fast as its vapour pressure in the model allows at 550 to 650 °C in rev-vdW-DF2; 550 to 650 °C in optB88-vdW; 425 to 450 °C in RPBE. That rate is an upper bound, and the pressure can be several powers of ten off, so any etching, onset or end of growth there is unsure. Near or below the simulated amounts of O*, DFT's layers rebuild the face or react, so their saturation is unsure, and a real face may go on reacting.", "rev-vdW-DF2": 0.0, "r²SCAN+rVV10": 0.0, "optB88-vdW": 0.0, "RPBE": 0.0}, {"member": "MoOCl4", "note": "SiO leaves as fast as its vapour pressure in the model allows at 550 to 650 °C in rev-vdW-DF2; 550 to 650 °C in optB88-vdW. That rate is an upper bound, and the pressure can be several powers of ten off, so any etching, onset or end of growth there is unsure. Near or below the simulated amounts of Cl* and O*, DFT's layers rebuild the face or react, so their saturation is unsure, and a real face may go on reacting.", "rev-vdW-DF2": 0.0, "r²SCAN+rVV10": 0.0, "optB88-vdW": 0.0, "RPBE": 0.0}]}]}